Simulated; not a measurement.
{"formula": "Pd11In5", "space_group": "P2/m", "property": "orbital make-up of the electronic states", "method": {"name": "r²SCAN, with Löwdin's projections of the states", "program": "our DFT code", "known_error": "In our tests on 61 crystals, our DFT code and VASP agreed within 0.05 eV on a centre and 1 point on a share nine times in ten, but another choice of orbitals often changes a share by 10 to 60% of itself, and typically moves a centre by 0.1 eV, or by 0.3 for an early metal's d and 0.7 for a metal's p."}, "notes": ["Our DFT code projects the states on free atoms' orbitals, made orthogonal by Löwdin's method, and our own script averages over energy, so counts and shares are approximate.", "A shell's centre is the mean energy of the middle 80% of its filled states, over all its element's atoms, and its marks are the means around their 10% and 90% points. Its count includes its share of the bonds, so a formally empty shell has one too.", "Energies are from the Fermi level, and states are counted down to −12 eV, or −17 for In 5s and In 5p. A shell may have gaps between its marks, so its centre is a mean and needn't be a level. Weight in a distant band can pull a mark far out, and the centre too.", "Densities of states are of both spins, and are converged to about 5%, except beside narrow peaks and in dips. Those at the Fermi level are averaged over about 0.1 eV, so beside a steep edge they take in its tail.", "The rest of the states lies in shells that aren't named, such as most elements' outer s, or in no orbital, as between the atoms. Most metals' empty p shells aren't projected on, so their neighbours' counts and shares take in part of that weight.", "These states are calculated without spin–orbit coupling, which would split In 5p."], "structure": {"cell": {"a": 5.657, "b": 4.102, "c": 11.295, "beta": 93.25}, "sites": [["Pd", "1a", 0, 0, 0], ["Pd", "1c", 0, 0, 0.5], ["Pd", "1d", 0.5, 0, 0], ["Pd", "2m", 0.0349, 0, 0.2475], ["Pd", "2m", 0.4701, 0, 0.7459], ["Pd", "2n", 0.238, 0.5, 0.8799], ["Pd", "2n", 0.2854, 0.5, 0.3835], ["In", "1g", 0.5, 0, 0.5], ["In", "2n", 0.2003, 0.5, 0.6416], ["In", "2n", 0.2658, 0.5, 0.1256]], "relaxed_in": "r²SCAN", "starting_structure": "a guess, made by putting other elements into another crystal's structure, and relaxing or resizing it with learned potentials"}, "values": {"filled_shells": {"Pd 4d": {"electrons_per_atom": 9.4, "centre_eV": -2.66, "lower_mark_eV": -4.3, "upper_mark_eV": -1.0}, "In 5s": {"electrons_per_atom": 1.1, "centre_eV": -6.05, "lower_mark_eV": -8.3, "upper_mark_eV": -0.9}, "In 5p": {"electrons_per_atom": 1.9, "centre_eV": -3.72, "lower_mark_eV": -6.6, "upper_mark_eV": -1.0}}, "states_at_the_fermi_level_per_eV_per_atom": 0.23, "mean_states_per_eV_per_atom_in_ranges_from_the_fermi_level": {"−1.5 to 0 eV": 0.98, "−0.3 to 0 eV": 0.36, "0 to 0.3 eV": 0.22, "0 to 1.5 eV": 0.29}, "shares_at_the_fermi_level_percent": {"Pd 4d": 49, "In 5p": 23, "In 5s": 14, "the rest": 14}, "states_at_the_fermi_level_per_eV_per_atom_of_its_element": {"Pd 4d": 0.16, "In 5s": 0.1, "In 5p": 0.17}}, "ground_state": {"method": "r²SCAN", "program": "our DFT code", "energy_above_hull_meV_per_atom": 7, "magnetic_order": "none"}, "notes_on_the_results": {"notes": ["Within 1.5 eV of the Fermi level the density of states, per eV and atom and averaged over about 0.1 eV, is highest (1.77) at the lower end of that range. Within 1.5 eV of the Fermi level it is lowest (0.19) at +0.45 eV."]}, "run_times": {"this_property": ["Our DFT code, r²SCAN single point with density of states (16 atoms, 252 k-points, 1,152-point k-mesh for the density of states): 2.4 min on 16 vCPUs (Intel Xeon)."]}}